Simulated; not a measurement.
{"formula": "RaGeN2", "space_group": "Cmce", "property": "band gap", "method": {"name": "HSE06, without phonons or spin–orbit coupling, but for the values that name the coupling", "program": "dft", "known_error": "In our tests on 150 semiconductors to which it gave 1 to 4 eV, HSE06 missed the measured gap by 0.3 eV on average, and was up to about 1 eV too narrow in ionic ones."}, "notes": ["HSE06's band edges were sought on its k-mesh, at points where the ground state's bands lie at or near their edges, and where its own levels pointed to a narrower gap. So a place that symmetry doesn't fix is usually taken from those bands, and is only rough.", "The change that spin–orbit coupling makes to the gap is from HSE06 made self-consistent with it.", "Coordinates of k are in the reciprocal axes of the conventional cell.", "The remaining notes are on the crystal's structure and ground state.", "Nearly all the compounds of Ra from which the hull is built are copies of like elements' compounds, so a missing competing phase is likelier than usual."], "values": {"band_gap_eV": 3.08, "gap_type": "indirect", "valence_top_at": "near k = (0.3, 1, 0)", "conduction_bottom_at": "Γ", "least_direct_gap_eV": 3.11, "least_direct_gap_at": "Γ", "band_gap_with_spin_orbit_eV": 3.07, "least_direct_gap_with_spin_orbit_eV": 3.12}, "structure": {"cell": {"a": 5.877, "b": 12.041, "c": 7.902}, "sites": [["Ra", "8f", 0, 0.1686, 0.0695], ["Ge", "8f", 0, 0.0525, 0.6444], ["N", "8e", 0.25, 0.3854, 0.25], ["N", "8f", 0, 0.1005, 0.4131]], "relaxed_in": "r²SCAN", "starting_structure": "a guess, made by putting other elements into another crystal's structure, with its cell estimated from like compounds, by learned potentials and a fit to DFT's volumes"}, "ground_state": {"method": "r²SCAN", "program": "dft", "energy_above_hull_meV_per_atom": 0, "band_gap_eV": 2.43, "band_gap_with_spin_orbit_eV": 2.44, "magnetic_order": "none"}, "run_times": {"this_property": ["HSE06 single point with band energies, 2 runs (16 atoms): 10 s (3×3×3 k-mesh, bands at 1 k-point) and 15 s (45 k-points, bands at 6 k-points) on 32 vCPUs.", "HSE06+SOC single point with band energies (16 atoms, 3×3×3 k-mesh, bands at 1 k-point): 10 min on 16 vCPUs (AMD EPYC).", "Together these used 3.0 vCPU-hours."]}}